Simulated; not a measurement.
{"formula": "CsCaBr3", "space_group": "I4/mcm", "property": "Bader charges", "method": {"name": "r²SCAN+rVV10, with Bader's analysis of the density", "program": "our DFT code", "known_error": "In our tests on over 100 crystals, our DFT code's and VASP's mean charges of an element differed by 0.01 e in the median, and by about 0.3 e at most, in perchlorates, where our DFT code's match a calculation with all the electrons."}, "notes": ["A Bader charge is not an oxidation state: in a salt it's usually smaller, and in an alloy it also counts how the atoms share the space.", "Our own script averages the atoms' charges, and gives any maximum of the density on a bond between two like atoms of a non-metal or metalloid to those atoms.", "The remaining notes are on the crystal's structure and ground state.", "The gap of a halide in r²SCAN+rVV10 is typically 25 to 35% too narrow, by our tests."], "values": {"mean_charges_e": {"Cs": 0.87, "Ca": 1.56, "Br": -0.81}, "mean_basin_volumes_Å3": {"Cs": 40.6, "Ca": 13.3, "Br": 41.8}}, "structure": {"cell": {"a": 7.928, "c": 11.439}, "sites": [["Cs", "4b", 0, 0.5, 0.25], ["Ca", "4c", 0, 0, 0], ["Br", "4a", 0, 0, 0.25], ["Br", "8h", 0.2099, 0.7099, 0]], "relaxed_in": "r²SCAN+rVV10", "starting_structure": "a guess, made by putting other elements into another crystal's structure, and relaxing or resizing it with learned potentials"}, "ground_state": {"method": "r²SCAN+rVV10", "program": "our DFT code", "energy_above_hull_meV_per_atom": 0, "magnetic_order": "none"}, "run_times": {"this_property": ["Our DFT code, r²SCAN+rVV10 single point with Bader charges (10 atoms, 5×5×5 k-mesh): 42 s on 4 vCPUs (Intel Xeon)."]}}